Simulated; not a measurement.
{"material": "amorphous Sb₂₅Ge₁₇Si₁₀S₄₈", "family": "chalcogenide glasses", "design": {"Ge": 17, "As": 0, "Sb": 25, "Si": 10, "Ga": 0, "chalcogens": {"S": 100}}, "nominal_atomic_percent": {"Sb": 25, "Ge": 17, "Si": 10, "S": 48.0}, "method": "One small cell of this glass, which a learned potential quenched from the melt. r²SCAN-D3 in the DFT code relaxed the atoms without spin, in a cell whose volume the potential had set, and HSE06 was run on the result. A gap lies between a cell's highest filled and lowest empty levels at Γ. The gap without tail states leaves about four orbitals per hundred atoms out of each band. The formation energy is from the elements' crystals, with no correction. The quench is many orders of magnitude faster than any real melt's, and the glass has no hydrogen or pores, so a deposited film may be denser or lighter. This composition may crystallise or unmix when it is really melted. In tests r²SCAN-D3 lowered the potential's resting cells by 20 to 75 meV/atom, so the potential's structures are approximate.", "check_against_measurements": "None of these values has been checked against measurements.", "atoms_in_the_cell": {"Ge": 13, "S": 38, "Sb": 20, "Si": 8}, "shows_crystalline_order": false, "formation_energy_ev_per_atom": -0.27, "r2scan_gap_ev": 1.256, "r2scan_gap_without_tail_states_ev": 1.665, "hse06_gap_ev": 1.617, "hse06_gap_without_tail_states_ev": 2.054, "relaxation": {"converged": true, "steps": 18, "energy_change_ev": -2.335, "largest_force_left_ev_per_angstrom": 0.035}, "structure_from_the_learned_potential": {"cubic_cell_side_angstrom": 13.048, "positions_angstrom": {"Ge": [[3.641, 4.884, 6.677], [8.898, 5.097, 5.124], [8.009, 1.634, 7.748], [7.52, 6.8, 7.914], [12.93, 12.293, 4.431], [6.841, 5.879, 11.588], [3.564, 9.983, 6.968], [6.802, 10.446, 0.725], [3.524, 12.381, 1.169], [9.336, 11.523, 6.086], [11.379, 1.863, 7.776], [9.495, 5.122, 2.531], [2.897, 1.823, 4.593]], "S": [[7.247, 11.189, 9.357], [1.425, 1.659, 10.862], [3.247, 10.081, 0.67], [5.437, 11.362, 6.5], [8.755, 3.367, 9.044], [11.985, 5.699, 2.8], [5.999, 12.6, 0.64], [8.5, 9.443, 6.628], [3.138, 2.599, 2.388], [3.871, 5.828, 3.472], [1.675, 3.992, 5.377], [1.839, 11.662, 6.0], [6.452, 2.772, 11.781], [5.875, 1.801, 8.461], [3.432, 8.927, 4.832], [7.718, 7.979, 11.116], [8.96, 1.656, 1.111], [5.059, 2.782, 5.035], [12.847, 12.027, 9.792], [5.9, 5.226, 9.474], [10.715, 4.441, 12.811], [6.984, 6.077, 5.735], [4.102, 12.013, 3.436], [1.96, 6.608, 7.503], [0.219, 12.33, 0.18], [0.835, 10.591, 3.057], [6.387, 4.14, 2.091], [12.412, 2.317, 1.545], [8.965, 7.157, 1.512], [0.63, 1.247, 7.188], [5.63, 8.268, 7.996], [2.899, 3.554, 8.459], [8.965, 10.797, 0.139], [10.989, 1.288, 11.403], [12.431, 4.135, 8.21], [11.359, 10.771, 5.378], [10.876, 2.025, 5.499], [1.18, 5.13, 0.415]], "Sb": [[5.629, 9.134, 11.69], [12.342, 8.569, 12.913], [10.863, 7.869, 8.914], [6.683, 9.82, 3.362], [12.821, 6.775, 10.716], [1.431, 10.401, 12.098], [12.912, 9.459, 7.726], [1.944, 0.006, 9.116], [0.464, 7.469, 5.739], [8.469, 2.392, 5.209], [11.172, 5.966, 6.721], [10.156, 11.078, 2.27], [9.255, 12.462, 8.611], [1.912, 8.275, 9.449], [5.893, 6.56, 2.25], [9.295, 8.553, 3.497], [4.535, 6.694, 12.749], [0.895, 7.149, 1.806], [7.83, 0.679, 12.161], [8.044, 12.313, 3.84]], "Si": [[1.166, 3.326, 7.32], [12.916, 0.354, 11.434], [4.609, 3.829, 3.239], [10.75, 2.333, 0.203], [6.745, 3.262, 9.734], [12.38, 4.426, 1.139], [6.686, 10.066, 7.606], [2.559, 10.753, 4.228]]}}, "structure_relaxed_by_dft": {"cubic_cell_side_angstrom": 13.048, "positions_angstrom": {"Ge": [[3.704, 4.552, 6.034], [9.049, 5.26, 5.298], [8.122, 1.728, 7.942], [7.36, 6.659, 8.249], [12.873, 12.137, 4.579], [6.896, 5.727, 11.831], [3.635, 9.892, 6.995], [6.963, 10.469, 0.85], [3.647, 12.544, 0.885], [9.392, 11.393, 6.153], [11.168, 1.895, 7.463], [9.572, 5.013, 2.681], [2.698, 1.358, 3.832]], "S": [[7.457, 11.112, 9.514], [1.157, 2.038, 11.128], [3.342, 10.191, 0.643], [5.419, 11.401, 6.702], [8.558, 3.132, 9.72], [11.849, 5.805, 2.68], [6.163, 12.686, 0.851], [8.362, 9.412, 6.623], [3.37, 2.46, 1.815], [3.695, 5.517, 3.604], [1.426, 4.147, 5.257], [1.976, 11.875, 5.898], [5.708, 2.468, 11.725], [5.875, 1.892, 8.238], [3.41, 8.98, 4.759], [7.573, 7.821, 11.323], [8.719, 1.94, 0.931], [4.642, 2.418, 4.846], [13.023, 12.253, 9.746], [5.695, 5.195, 9.637], [10.811, 4.476, 12.61], [7.013, 6.012, 5.997], [3.978, 12.23, 3.264], [2.185, 6.546, 7.343], [0.393, 12.234, 0.118], [0.764, 10.503, 3.096], [6.464, 4.202, 2.31], [12.195, 2.384, 1.589], [8.61, 6.943, 1.71], [0.434, 1.341, 7.124], [5.588, 8.351, 8.231], [2.607, 3.442, 8.454], [9.074, 10.893, 0.16], [10.882, 1.046, 11.562], [12.12, 4.18, 7.964], [11.403, 10.508, 5.602], [10.812, 1.794, 5.224], [1.241, 4.895, 0.358]], "Sb": [[5.561, 9.206, 11.946], [12.972, 8.539, 12.574], [10.97, 8.008, 8.942], [6.786, 9.95, 3.494], [12.874, 6.519, 10.56], [1.766, 10.648, 11.791], [0.214, 9.5, 7.87], [1.968, 0.904, 9.136], [0.771, 7.641, 5.677], [8.498, 2.609, 5.412], [11.273, 6.24, 6.702], [10.312, 11.022, 2.275], [9.333, 12.466, 8.655], [2.066, 7.862, 9.453], [5.939, 6.589, 2.741], [9.305, 8.555, 3.477], [4.613, 6.82, 0.121], [1.834, 7.146, 1.215], [7.527, 0.799, 12.125], [8.283, 12.374, 3.897]], "Si": [[0.973, 3.443, 7.159], [12.911, 0.381, 11.492], [4.566, 3.624, 3.068], [10.639, 2.417, 0.132], [6.42, 3.188, 9.835], [12.342, 4.499, 1.106], [6.706, 10.108, 7.772], [2.547, 10.827, 4.146]]}}, "run_times": ["a learned potential's quench at 0.5 K/ps in LAMMPS, 4 melts to a run, 4 runs (400 atoms): 6,809 to 6,998 s each on 4 vCPUs (AMD EPYC).", "a learned potential's quench of 6 small cells in LAMMPS (81 atoms): 297 s on 4 vCPUs (AMD EPYC).", "r²SCAN-D3 relaxation, 6 runs (79 to 81 atoms): 72 to 194 s each on 16 vCPUs (AMD EPYC, Intel Xeon).", "r²SCAN-D3 single point, 6 runs (79 to 81 atoms): 8 to 26 s each on 16 vCPUs (AMD EPYC, Intel Xeon).", "HSE06 single point, 6 runs (79 to 81 atoms): 23 to 56 s each on 16 vCPUs (AMD EPYC, Intel Xeon)."]}